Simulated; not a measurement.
{"kind": "a ferroelectric domain wall in a random alloy", "material": "Al₀.₅₈₃Y₀.₄₁₇N", "phase": "wurtzite (P6₃mc), whose non-polar parent has flat hexagonal layers. That phase is assumed, and needn't be the stable one, nor switch in practice", "condition": "on its own relaxed lattice", "wall": "180° wall on (21-30), an IDB* with a kink every 2½ cells, whose step moves those kinks", "method": "Plane-wave PAW DFT at 0 K, with no applied field and no zero-point energy, in the DFT code, whose builds are named with the runs below. The main method is r²SCAN+rVV10, on whose forces the structures were relaxed. The periodic cell has 216 sites and two walls, and is 30 Å long. The learned potential PET-MAD proposed some starts and steps.", "no_result": "On relaxing in r²SCAN+rVV10, even a single domain didn't stay polar throughout. In its two polarities, 1 and 0 of its 54 rows went nearly halfway to reversing, or further.", "run_times": ["r²SCAN+rVV10 relaxation of the unit cell, with starts or steps proposed by the learned potential PET-MAD, and its Berry phases (4 atoms): 26 s on 8 vCPUs (AMD EPYC).", "r²SCAN+rVV10 relaxations and elastic bands of a clean wall in the DFT code, with starts or steps proposed by the learned potential PET-MAD (108 atoms): 710 s on 8 vCPUs (AMD EPYC).", "r²SCAN+rVV10 single points, with a search for lower electronic states (108 atoms): 142 s on 8 vCPUs (AMD EPYC).", "r²SCAN+rVV10 relaxations of the alloy's two single domains, in the DFT code, with starts or steps proposed by the learned potential PET-MAD (216 atoms): 1,310 s on 16 vCPUs (AMD EPYC)."]}